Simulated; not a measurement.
{"step": "C–H → H in one of that atom's back bonds", "site": "a dangling bond on C, backed by three C (a C on a Si site of the top layer)", "place": "0.9 Å into the 4H-SiC from interface 1, the Si face, (0001), of 4H-SiC under SiO₂", "stack": "SiO₂ on the polar faces of 4H-SiC (model 4)", "series": ["H that leaves one passivated site, to end in a back bond (at H183, a dangling bond on C, backed by three C (a C on a Si site of the top layer)) in a stack of SiO₂ on the polar faces of 4H-SiC (model 4), by the charge"], "model": "The clean cell has 280 atoms and is 11.1 × 11.1 Å in the plane. It repeats 15 Å of 4H-SiC and 11 Å of amorphous SiO₂, with no vacuum. In the plane the 4H-SiC has r²SCAN's lattice constant (a = 3.078 Å). The film is one small, fully bonded network of about 2.3 g/cm³, which stands in for the glass. Interface 1 has 11 Si–O bonds to the film, with one C adatom on a hollow between three Si (the H3 site) and one C atom on a Si site of the top plane. Interface 2 has six C–Si and three C–O bonds to the film. The cell is one of 48 networks that were annealed by switching bonds under a model of springs, with eight H atoms on chosen sorts of site. The learned potential PET-MAD relaxed the lowest, and r²SCAN chose among eight for a low energy, a clean gap, a small field in the channel and a usual density. The cell was aged until 47 anneals and pushes with PET-MAD proposed nothing that r²SCAN put 0.01 eV lower. r²SCAN then relaxed its atoms and its period. A real interface has many local structures, and this is only one.", "method": "Plane-wave PAW DFT, with waves that fade out about a cutoff of 510 eV and end at 561, the one k-point (¼, ¼, ¼) and 0.01 eV of Gaussian smearing. A model of springs sketched routes for this step, with its possible partners and the sides from which they meet. PET-MAD and another learned potential followed those, and proposed 3 routes. The meta-GGA r²SCAN took a single point at each one's top, and relaxed the ends of each, with all atoms free in a fixed lattice.", "no_result": "No barrier could be calculated, as no route that was tried had both two stable ends and a converged band.", "each_route_in_r²SCAN": ["Its end relaxed to the start's bonds, or most of the way.", "Its end relaxed to the start's bonds, or most of the way.", "Its end relaxed to the start's bonds, or most of the way."], "what_one_route's_ends_relaxed_to_in_r²SCAN": {"start": [{"atom": "H281", "bonds_angstrom": {"C169": 1.093}}, {"atom": "C169", "bonds_angstrom": {"H281": 1.093, "C153": 1.649, "C152": 1.649, "C155": 1.652}, "bond_angles_degrees": [105.3, 105.5, 105.7, 112.9, 113.1, 113.4]}, {"atom": "C153", "bonds_angstrom": {"C169": 1.649, "Si170": 1.902, "Si138": 1.91, "Si167": 1.925}, "bond_angles_degrees": [103.5, 104.1, 107.1, 111.4, 114.2, 115.5]}], "end": [{"atom": "H281", "bonds_angstrom": {"C169": 1.093}}, {"atom": "C169", "bonds_angstrom": {"H281": 1.093, "C153": 1.649, "C152": 1.649, "C155": 1.652}, "bond_angles_degrees": [105.3, 105.5, 105.7, 112.9, 113.1, 113.4]}, {"atom": "C153", "bonds_angstrom": {"C169": 1.649, "Si170": 1.902, "Si138": 1.91, "Si167": 1.925}, "bond_angles_degrees": [103.5, 104.1, 107.1, 111.4, 114.2, 115.5]}]}, "run_times": ["r²SCAN relaxation (280 atoms): 35 s on 16 vCPUs (AMD EPYC).", "r²SCAN single point with a search for lower states in the DFT code (280 atoms): 129 s on 16 vCPUs (AMD EPYC).", "sketches of the reaction's routes from a model of springs: 4 s on 2 vCPUs (Intel Xeon).", "searches for saddles and their ends with a learned potential, and not DFT (280 atoms): 18 s on one shared H100.", "search of the reaction's routes with the learned potential PET-MAD (280 atoms): 1,100 s on 16 vCPUs (AMD EPYC).", "r²SCAN single point, 3 runs (280 atoms): 32 to 133 s each on 16 vCPUs (AMD EPYC 9R45, Intel Xeon).", "r²SCAN relaxation of a reaction's end in the DFT code, 3 runs (280 atoms): 63 to 175 s each on 16 vCPUs (AMD EPYC, Intel Xeon).", "r²SCAN relaxation of a reaction's end in the DFT code, 3 runs (280 atoms): 9 s each on one H100."]}